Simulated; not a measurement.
{"property": "local vibrational modes of a defect", "host": "zinc-blende ZnS", "formula": "ZnS", "defect": "an interstitial H", "symbol": "H_i", "charge": "+1", "space_group_of_the_host": "F-43m", "series": ["Local modes of an interstitial atom in zinc-blende ZnS", "Local modes of H_i in zinc-blende ZnS, by charge", "Local modes of H_i(+1) across hosts"], "method": "Every value is calculated by DFT, and not measured, in the plane-wave PAW program VASP 6.6.1, and is in the meta-GGA r²SCAN unless it's under another method's name. The cell has 64 sites, on the lattice of r²SCAN in our DFT code, with a shifted 2×2×2 k-mesh, a cutoff of 500 eV and the PAW files H_GW, S_GW and Zn_GW. Its charge has a uniform background, and its forces no correction for that. Each run began with a rough one in PBEsol, from neutral atoms, whose mismatch in charge can set off a BRMIX warning there. The form and spin that it starts from were the lowest at this charge in HSE06, in a search of many sites, shapes and spins in our DFT code, on an earlier build, in which this charge is stable for some Fermi levels. That leaves out states whose carrier spreads into the host's bands. Such a search misses a lower form in about 4% of cases. r²SCAN relaxed that start, and moved the light atom (H#1) by ±0.02 Å along three axes. The other force constants began as the perfect supercell's in r²SCAN, with guessed springs for new bonds. Those that a local mode needs were then calculated, by further moves along it, until at least 95% of it lay along calculated moves. That analysis is by our own code. To compare methods, r²SCAN, the screened hybrid HSE06 and the GGAs PBEsol and RPBE were each set to relax the defect in a cell of 64 sites with one k-point, and to move it there along the highest of those modes, up to three (only the highest of a degenerate set), allowing for a small change in their shape. All keep that one lattice. Each method's own would change its values. A stretch's anharmonic levels solve Schrödinger's equation on r²SCAN's curve along that mode alone. That leaves out its coupling to bends, rotation and the neighbours' own motion, which matters most for H between two atoms or in a strong hydrogen bond. There is no dispersion term, spin–orbit coupling, temperature or zero-point expansion of the lattice.", "lab_check": "For modes of H, r²SCAN passed a check against 43 measured lines, mostly stretches, in Si, Ge, III–V and II–VI compounds and oxides. Taking the anharmonic fundamental where one is given, it was 3.3% off on average and 12% at worst, and its changes between defects in one host were 15% off, with the right sign in all 61 that were over 3%. Ten of those stretches have only a harmonic value, which was 5% too high on average. With the same anharmonic shifts, HSE06 was about 4% off (mostly too high), PBEsol 6% (mostly too low) and RPBE 3%. Over both H and heavier atoms, 45 isotope shifts were 4.6% off. Most of the measured lines were read in abstracts, reviews and tables, and no mode in a gap of the host's bands was among them.", "known_error": "No larger cell was tried in this host. In silicon, a cell of this size with this k-mesh mostly gave wavenumbers up to 3% lower than one of 216 sites, and another structure for H beside Pt or Ag. Harder PAW files at 950 eV changed 115 defects' modes by 0.5% on average and 7% at most. Moving every atom changed three defects' by at most 0.2%. A mode near a band's edge can count as local in one cell and not in another, and one can be missed if it's weakly localised, above all in a gap, or if it lies mostly on a displaced neighbour. Under 1,000 cm⁻¹ HSE06's values, which come from its forces, are now and then rough. ", "definitions": "A local mode here lies outside the perfect crystal's phonon bands (over 1% above their top, or in a gap and 2.5% clear of them), and has at least 30% of its kinetic energy on the light atoms and their neighbours. The defect's other atoms may have modes of their own, which are given apart, and only where they were calculated and lie over 2% above the bands. The point group is that of the atoms within about 3 Å of the defect, to 0.05 Å. Modes that it makes degenerate are given as one, at their mean, since the cell's shape and its k-points can split them, and can lower the point group too. Wavenumbers are harmonic unless they're called anharmonic, and are for each element's commonest isotope. Whether a mode shows in infrared absorption or Raman scattering isn't calculated. A light atom's force constants and own wavenumbers are with every other atom held, along its three principal axes, and aren't lines of a spectrum. Its quartiles are those of the wavenumbers among which its kinetic energy along that axis is shared once all atoms move. Inside the host's bands these are rough, since they rest mostly on the perfect crystal's force constants, and are no sharp lines. A small v is a vacancy.", "structure_in_r²SCAN": {"shape": "One H lies between the sites, with 1 S at 1.34 Å. Of the host's other atoms, these have drawn apart: S–Zn from 2.33 to 3.44 Å.", "point_group": "C3v", "atoms_Å": {"H#1": "0.000 0.000 0.000", "S#2": "0.780 0.775 0.772", "Zn#3": "-1.204 -1.209 -1.213", "Zn#4": "2.026 -0.851 2.018", "Zn#5": "2.025 2.021 -0.855", "Zn#6": "-0.846 2.021 2.018"}, "largest_force_left_eV/Å": 0.009}, "electrons_in_r²SCAN": {"net_spin_μB": 0, "least_gap_within_one_spin_at_the_k_point_eV": 3.51, "energies_of_other_net_spins_above_it_unrelaxed_with_64_sites_and_one_k_point_eV": {"2 μB": 3.49}}, "top_of_the_host's_phonon_bands_in_r²SCAN": "352 cm⁻¹, from the force constants of a perfect cell of 216 sites. Those lack the long-range field of the longest longitudinal optical waves, which may lie higher, or in a gap. Without that field a gap among the optical bands can also close, and a mode in it then isn't listed.", "local_modes": [{"r²SCAN_wavenumber_cm⁻¹": 2646, "degeneracy": 1, "lies": "653% above the host's phonon bands", "motion": "It mainly stretches S#2–H#1.", "shares_of_its_kinetic_energy": {"H#1": 0.97, "S#2": 0.03}, "moves_for_a_longest_of_1": {"H#1": "-0.58 -0.58 -0.57"}, "changes_of_bonds_with_those_moves": {"H#1–S#2": 1.03}, "direction_of_H#1's_move": "0° from a ⟨111⟩ direction", "isotopes_in_r²SCAN": [{"change": "D in place of H at H#1", "wavenumber_cm⁻¹": 1898, "shift_cm⁻¹": -747.5, "ratio_of_H's_to_D's": 1.394}, {"change": "³⁴S in place of ³²S at S#2", "wavenumber_cm⁻¹": 2644, "shift_cm⁻¹": -2.2}], "anharmonic_in_r²SCAN": {"fundamental_cm⁻¹": 2529, "change_from_the_harmonic_%": -4.4, "first_overtone_cm⁻¹": 4949, "fundamental_with_D_cm⁻¹": 1837, "ratio_of_H's_to_D's": 1.376, "change_in_S#2–H#1_in_Å_and_energy_in_eV": ["-0.291 1.867", "-0.145 0.351", "0.000 0.000", "0.145 0.203", "0.291 0.638", "0.436 1.159"]}, "by_method_with_64_sites_and_one_k_point_cm⁻¹": {"r²SCAN": 2655, "HSE06": 2744, "PBEsol": 2513, "RPBE": 2604}, "methods'_range_as_%_of_their_mean": 8.8}, {"r²SCAN_wavenumber_cm⁻¹": 403, "degeneracy": 2, "split_in_this_cell_into_cm⁻¹": [403, 403], "lies": "15% above the host's phonon bands", "motion": "H#1 moves across its bond to S#2: a bend, or wag.", "shares_of_its_kinetic_energy": {"H#1": 0.7, "S#2": 0.12, "Zn#3": 0.04}, "isotopes_in_r²SCAN": [{"change": "D in place of H at H#1", "no_value": "It then mixes with other modes, or no longer counts as local."}], "by_method_with_64_sites_and_one_k_point_cm⁻¹": {"r²SCAN": 408, "HSE06": 405, "PBEsol": 417, "RPBE": 409}, "methods'_range_as_%_of_their_mean": 3.0}, {"r²SCAN_wavenumber_cm⁻¹": 245, "degeneracy": 2, "split_in_this_cell_into_cm⁻¹": [246, 245], "lies": "in the gap between the host's phonon bands, from 219 to 274 cm⁻¹", "shares_of_its_kinetic_energy": {"S#2": 0.56, "H#1": 0.1, "Zn#6": 0.07, "Zn#4": 0.07, "Zn#5": 0.06}, "isotopes_in_r²SCAN": [{"change": "D in place of H at H#1", "wavenumber_cm⁻¹": 232, "shift_cm⁻¹": -13.8, "ratio_of_H's_to_D's": 1.059}], "by_method_with_64_sites_and_one_k_point_cm⁻¹": {"r²SCAN": 249, "HSE06": 248, "PBEsol": 245, "RPBE": 251}, "methods'_range_as_%_of_their_mean": 2.4}, {"r²SCAN_wavenumber_cm⁻¹": 229, "degeneracy": 1, "lies": "in the gap between the host's phonon bands, from 219 to 274 cm⁻¹", "motion": "It's mostly a motion of other atoms, with under a tenth of its kinetic energy on H#1.", "shares_of_its_kinetic_energy": {"S#2": 0.35, "Zn#5": 0.07, "Zn#4": 0.07, "Zn#6": 0.06}, "moves_for_a_longest_of_1": {"H#1": "0.65 0.54 0.47", "S#2": "0.61 0.57 0.55", "Zn#3": "-0.03 -0.03 -0.03", "Zn#4": "-0.21 0.08 -0.20", "Zn#5": "-0.22 -0.21 0.08", "Zn#6": "0.08 -0.20 -0.20"}, "isotopes_in_r²SCAN": [{"change": "³⁴S in place of ³²S at S#2", "wavenumber_cm⁻¹": 227, "shift_cm⁻¹": -1.9}]}], "modes_above_the_bands_on_the_defect's_other_atoms": [{"r²SCAN_wavenumber_cm⁻¹": 370, "atom_with_the_largest_share": "S (35%), 3.1 Å from the nearest light atom, with Zn at 2.25 Å, Zn at 2.36 Å, Zn at 2.36 Å and Zn at 2.36 Å"}, {"r²SCAN_wavenumber_cm⁻¹": 370, "atom_with_the_largest_share": "S (40%), 3.1 Å from the nearest light atom, with Zn at 2.25 Å, Zn at 2.36 Å, Zn at 2.36 Å and Zn at 2.36 Å"}], "light_atoms_in_r²SCAN": [{"atom": "H#1", "neighbours_Å": {"S#2": 1.343}, "principal_axes": [{"axis": "-0.58 -0.58 -0.57", "force_constant_eV/Å²": 25.2, "own_wavenumber_cm⁻¹": 2608, "quartiles_cm⁻¹": [2650, 2650, 2650]}, {"axis": "-0.79 0.58 0.22", "force_constant_eV/Å²": 0.5, "own_wavenumber_cm⁻¹": 367, "quartiles_cm⁻¹": [370, 400, 400]}, {"axis": "-0.21 -0.58 0.79", "force_constant_eV/Å²": 0.5, "own_wavenumber_cm⁻¹": 366, "quartiles_cm⁻¹": [370, 400, 400]}], "harmonic_zero_point_energy_saved_by_D_meV": 59}], "bonds_by_method_with_64_sites_and_one_k_point_Å": {"H#1–S#2": {"r²SCAN": 1.343, "HSE06": 1.336, "PBEsol": 1.362, "RPBE": 1.349}}, "host_crystal": {"primitive_cell_Å": ["2.6951 -2.6951 0.0000", "-2.6951 0.0000 -2.6951", "2.6951 2.6951 0.0000"], "supercell_matrices": {"64 sites": [[-2, 0, 2], [-2, 0, -2], [-2, -4, -2]]}}, "run_times": ["r²SCAN relaxation, force constants and local modes, in VASP, in the small cell, on a 2×2×2 k-mesh (65 atoms): 6,817 s on 32 vCPUs (AMD EPYC).", "r²SCAN relaxation and displacements, in VASP, in the small cell (65 atoms): 1,645 s on 16 vCPUs (Intel Xeon).", "HSE06 relaxation and displacements, in VASP, in the small cell (65 atoms): 2,041 s on 32 vCPUs (AMD EPYC).", "PBEsol relaxation and displacements, in VASP, in the small cell (65 atoms): 512 s on 16 vCPUs (AMD EPYC).", "RPBE relaxation and displacements, in VASP, in the small cell (65 atoms): 292 s on 16 vCPUs (AMD EPYC).", "r²SCAN single point at another spin, in VASP, in the small cell (65 atoms): 215 s on 16 vCPUs (AMD EPYC)."]}